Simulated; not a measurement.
{"series": "Local modes of P_Se in bulk 2H-WSe₂, by charge", "what_changes": "the charge", "about": "These values are gathered from the members' own records, and the series may have further members that aren't given here. A pair of members is compared in the methods that have both. The methods disagree on it if two put it in opposite orders, each by more than any stated margin, and it's otherwise too close to tell if one is within that margin. Signs are counted likewise. A percentage is null where the mean size is within the margin. Agreement between methods doesn't show that they're right.", "quantities": [{"quantity": "the harmonic wavenumber of the highest local vibrational mode of the defect's light atoms and their neighbours, in cm⁻¹", "methods_and_checks": ["Plane-wave PAW DFT in VASP, by finite displacements, in cells of 64 to 224 sites. Each method relaxes the defect itself, on one fixed lattice. A mode counts as local only outside the host's phonon bands, so a defect with none may still vibrate faster than one whose mode lies in a gap between them. Another method's value is for the mode that is highest in r²SCAN, though it may not be that method's own highest. It's r²SCAN's value times their ratio, which may be from a smaller cell or fewer k-points. A small v is a vacancy. For modes of heavier atoms, r²SCAN passed a check against 45 measured lines in semiconductors, with none in an oxide. It found no mode for one. Its harmonic values of the rest were 2.0% off on average and 9% at worst, and its changes between defects in one host were 8% off, with the right sign in 269 of the 270 that were over 3%. HSE06 was about 2% off, and PBEsol and RPBE 3 to 4% too low."], "members": [{"member": "-1", "note": "In r²SCAN it lies 23% above the host's phonon bands. The light atom with the largest share is P (88%), which is nearest to W at 2.43 Å and W at 2.43 Å.", "r²SCAN": 386.0, "HSE06": 393.0, "PBEsol": 373.0, "RPBE": 375.0}, {"member": "0", "note": "In r²SCAN it lies 16% above the host's phonon bands. The light atom with the largest share is P (86%), which is nearest to W at 2.40 Å and W at 2.40 Å.", "r²SCAN": 362.0, "HSE06": 365.0, "PBEsol": 354.0, "RPBE": 353.0}], "agreement": {"margin": 10.0, "all methods": {"on_each_member's_sign": {"agree": 2, "disagree": 0}, "on_each_pair's_order": {"agree": 1, "disagree": 0}}, "HSE06 against r²SCAN": {"on_each_member's_sign": {"agree": 2, "disagree": 0}, "on_each_pair's_order": {"agree": 1, "disagree": 0}, "mean_difference": 5.0, "mean_absolute_difference_as_percent_of_the_mean_size": 1.3, "mean_absolute_difference_in_changes_between_members_as_percent_of_their_mean_size": 16.7}, "PBEsol against r²SCAN": {"on_each_member's_sign": {"agree": 2, "disagree": 0}, "on_each_pair's_order": {"agree": 1, "disagree": 0}, "mean_difference": -10.5, "mean_absolute_difference_as_percent_of_the_mean_size": 2.8, "mean_absolute_difference_in_changes_between_members_as_percent_of_their_mean_size": 20.8}, "RPBE against r²SCAN": {"on_each_member's_sign": {"agree": 2, "disagree": 0}, "on_each_pair's_order": {"agree": 1, "disagree": 0}, "mean_difference": -10.0, "mean_absolute_difference_as_percent_of_the_mean_size": 2.7, "mean_absolute_difference_in_changes_between_members_as_percent_of_their_mean_size": 8.3}}}]}